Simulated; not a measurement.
{"series": "Zn clusters on bare MgO(100)", "what_changes": "the number of atoms", "about": "These values are gathered from the members' own records, and the series may have further members that aren't given here. A pair of members is compared in the methods that have both. The methods disagree on it if two put it in opposite orders, each by more than any stated margin, and it's otherwise too close to tell if one is within that margin. Signs are counted likewise. A percentage is null where the mean size is within the margin. Agreement between methods doesn't show that they're right.", "quantities": [{"quantity": "binding of the last atom, against a lone adatom, in eV", "methods_and_checks": ["Slab DFT in our DFT code, on the lowest flat and heaped clusters that a search with learned potentials and DFT found. Each semilocal method relaxed those, and any hybrid's or VASP's values are single points. A positive binding is a gain. One that breaks or much stretches a bond of the slab counts as reacted, and is used only where no other was found, or where most clusters react. A cluster is heaped if an atom sits on top of others, or stands over 1.2 Å above one and clearly further from the slab, so an upright one counts. Any other is called flat, and can be tilted, puckered or even three-dimensional. Either may be a saddle. This method missed our own marks against measurements. In r²SCAN+rVV10, dimers' binding on metals had a median error of 47% (0.09 eV; always guessing the measured median gives 34%), too strong in 6 of 14, with the right sign in 10 of 11 changes over 0.1 eV. Lone atoms' binding, nearly all on metals, had a median error of 26% (0.53 eV; always guessing the measured median gives 15%), too strong in 21 of 26, with the right sign in 48 of 62 changes over 0.1 eV. Whether the flat cluster of six is the lower gave the observed wetting in 50 of 59 pairs, and wrongly said 'wets' in 9 and 'does not wet' in 0, while guessing that metals alone are wetted gets 50. No nitride, silica or passivated face was among these. The search can miss a form's lowest cluster, and the slab, its mesh or a sheet's cell can be too small. A search of twice the effort from another seed, on 25 random pairs whose surface mostly stays intact, ended over 0.1 eV lower for 8 of 129 structures and as much higher for 1 (by at most 1.2 eV, or 11% of that one's binding against free atoms). It found 6 forms that the first hadn't, and missed 3. With a denser mesh (and a metal one layer thicker) or a wider sheet, the binding per atom of 12 clusters of four against free atoms moved by at most 0.09 eV (2%). Heaped less flat moved by at most 0.11 eV (10% of its mean size), but for one case whose new search missed the lowest heap, by 2.0 eV."], "members": [{"member": "2 atoms", "r²SCAN+rVV10": 0.1, "PBEsol": 0.15, "rev-vdW-DF2": 0.03}, {"member": "3 atoms", "r²SCAN+rVV10": 0.47, "PBEsol": 0.51, "rev-vdW-DF2": 0.22}, {"member": "4 atoms", "r²SCAN+rVV10": 0.7, "PBEsol": 0.8, "rev-vdW-DF2": 0.37}, {"member": "5 atoms", "note": "Its own record lists doubts.", "r²SCAN+rVV10": 0.34, "PBEsol": 0.35, "rev-vdW-DF2": 0.16}, {"member": "6 atoms", "note": "Its flat form's atoms differ in height by 0.9 Å, so that form isn't a level layer. Its own record lists doubts.", "r²SCAN+rVV10": 0.5, "PBEsol": 0.53, "rev-vdW-DF2": 0.21}]}, {"quantity": "energy per atom over the bulk metal, in eV", "methods_and_checks": ["Slab DFT in our DFT code, on the lowest flat and heaped clusters that a search with learned potentials and DFT found. Each semilocal method relaxed those, and any hybrid's or VASP's values are single points. A positive binding is a gain. One that breaks or much stretches a bond of the slab counts as reacted, and is used only where no other was found, or where most clusters react. A cluster is heaped if an atom sits on top of others, or stands over 1.2 Å above one and clearly further from the slab, so an upright one counts. Any other is called flat, and can be tilted, puckered or even three-dimensional. Either may be a saddle. This method missed our own marks against measurements. In r²SCAN+rVV10, dimers' binding on metals had a median error of 47% (0.09 eV; always guessing the measured median gives 34%), too strong in 6 of 14, with the right sign in 10 of 11 changes over 0.1 eV. Lone atoms' binding, nearly all on metals, had a median error of 26% (0.53 eV; always guessing the measured median gives 15%), too strong in 21 of 26, with the right sign in 48 of 62 changes over 0.1 eV. Whether the flat cluster of six is the lower gave the observed wetting in 50 of 59 pairs, and wrongly said 'wets' in 9 and 'does not wet' in 0, while guessing that metals alone are wetted gets 50. No nitride, silica or passivated face was among these. The search can miss a form's lowest cluster, and the slab, its mesh or a sheet's cell can be too small. A search of twice the effort from another seed, on 25 random pairs whose surface mostly stays intact, ended over 0.1 eV lower for 8 of 129 structures and as much higher for 1 (by at most 1.2 eV, or 11% of that one's binding against free atoms). It found 6 forms that the first hadn't, and missed 3. With a denser mesh (and a metal one layer thicker) or a wider sheet, the binding per atom of 12 clusters of four against free atoms moved by at most 0.09 eV (2%). Heaped less flat moved by at most 0.11 eV (10% of its mean size), but for one case whose new search missed the lowest heap, by 2.0 eV."], "members": [{"member": "2 atoms", "r²SCAN+rVV10": 1.34, "PBEsol": 1.32, "rev-vdW-DF2": 0.92}, {"member": "3 atoms", "r²SCAN+rVV10": 1.2, "PBEsol": 1.17, "rev-vdW-DF2": 0.85}, {"member": "4 atoms", "r²SCAN+rVV10": 1.07, "PBEsol": 1.03, "rev-vdW-DF2": 0.78}, {"member": "5 atoms", "note": "Its own record lists doubts.", "r²SCAN+rVV10": 1.07, "PBEsol": 1.03, "rev-vdW-DF2": 0.78}, {"member": "6 atoms", "note": "Its flat form's atoms differ in height by 0.9 Å, so that form isn't a level layer. Its own record lists doubts.", "r²SCAN+rVV10": 1.04, "PBEsol": 1.0, "rev-vdW-DF2": 0.77}], "agreement": {"margin": 0.04, "all methods": {"on_each_member's_sign": {"agree": 5, "disagree": 0}, "on_each_pair's_order": {"agree": 7, "disagree": 0, "too_close_to_tell": 3}}, "PBEsol against r²SCAN+rVV10": {"on_each_member's_sign": {"agree": 5, "disagree": 0}, "on_each_pair's_order": {"agree": 7, "disagree": 0, "too_close_to_tell": 3}, "mean_difference": -0.034, "mean_absolute_difference_as_percent_of_the_mean_size": 3.0, "mean_absolute_difference_in_changes_between_members_as_percent_of_their_mean_size": 6.8}, "rev-vdW-DF2 against r²SCAN+rVV10": {"on_each_member's_sign": {"agree": 5, "disagree": 0}, "on_each_pair's_order": {"agree": 7, "disagree": 0, "too_close_to_tell": 3}, "mean_difference": -0.324, "mean_absolute_difference_as_percent_of_the_mean_size": 28.3, "mean_absolute_difference_in_changes_between_members_as_percent_of_their_mean_size": 49.3}}}, {"quantity": "heaped less flat, for the whole cluster (positive if flat is lower), in eV", "methods_and_checks": ["Slab DFT in our DFT code, on the lowest flat and heaped clusters that a search with learned potentials and DFT found. Each semilocal method relaxed those, and any hybrid's or VASP's values are single points. A positive binding is a gain. One that breaks or much stretches a bond of the slab counts as reacted, and is used only where no other was found, or where most clusters react. A cluster is heaped if an atom sits on top of others, or stands over 1.2 Å above one and clearly further from the slab, so an upright one counts. Any other is called flat, and can be tilted, puckered or even three-dimensional. Either may be a saddle. This method missed our own marks against measurements. In r²SCAN+rVV10, dimers' binding on metals had a median error of 47% (0.09 eV; always guessing the measured median gives 34%), too strong in 6 of 14, with the right sign in 10 of 11 changes over 0.1 eV. Lone atoms' binding, nearly all on metals, had a median error of 26% (0.53 eV; always guessing the measured median gives 15%), too strong in 21 of 26, with the right sign in 48 of 62 changes over 0.1 eV. Whether the flat cluster of six is the lower gave the observed wetting in 50 of 59 pairs, and wrongly said 'wets' in 9 and 'does not wet' in 0, while guessing that metals alone are wetted gets 50. No nitride, silica or passivated face was among these. The search can miss a form's lowest cluster, and the slab, its mesh or a sheet's cell can be too small. A search of twice the effort from another seed, on 25 random pairs whose surface mostly stays intact, ended over 0.1 eV lower for 8 of 129 structures and as much higher for 1 (by at most 1.2 eV, or 11% of that one's binding against free atoms). It found 6 forms that the first hadn't, and missed 3. With a denser mesh (and a metal one layer thicker) or a wider sheet, the binding per atom of 12 clusters of four against free atoms moved by at most 0.09 eV (2%). Heaped less flat moved by at most 0.11 eV (10% of its mean size), but for one case whose new search missed the lowest heap, by 2.0 eV."], "members": [{"member": "4 atoms", "r²SCAN+rVV10": -0.42, "PBEsol": -0.47, "rev-vdW-DF2": -0.25, "HSE06+D3(BJ)": -0.3}, {"member": "5 atoms", "note": "Its own record lists doubts.", "r²SCAN+rVV10": -0.14, "PBEsol": -0.25, "rev-vdW-DF2": -0.15}, {"member": "6 atoms", "note": "Its flat form's atoms differ in height by 0.9 Å, so that form isn't a level layer. Its own record lists doubts.", "r²SCAN+rVV10": 0.03, "PBEsol": -0.09, "rev-vdW-DF2": -0.01, "HSE06+D3(BJ)": 0.09}], "agreement": {"margin": 0.05, "all methods": {"on_each_member's_sign": {"agree": 2, "disagree": 1}, "on_each_pair's_order": {"agree": 3, "disagree": 0}}, "PBEsol against r²SCAN+rVV10": {"on_each_member's_sign": {"agree": 2, "disagree": 0, "too_close_to_tell": 1}, "on_each_pair's_order": {"agree": 3, "disagree": 0}, "mean_difference": -0.0933, "mean_absolute_difference_as_percent_of_the_mean_size": 47.5, "mean_absolute_difference_in_changes_between_members_as_percent_of_their_mean_size": 15.6}, "rev-vdW-DF2 against r²SCAN+rVV10": {"on_each_member's_sign": {"agree": 2, "disagree": 0, "too_close_to_tell": 1}, "on_each_pair's_order": {"agree": 3, "disagree": 0}, "mean_difference": 0.04, "mean_absolute_difference_as_percent_of_the_mean_size": 37.3, "mean_absolute_difference_in_changes_between_members_as_percent_of_their_mean_size": 46.7}, "HSE06+D3(BJ) against r²SCAN+rVV10": {"on_each_member's_sign": {"agree": 1, "disagree": 0, "too_close_to_tell": 1}, "on_each_pair's_order": {"agree": 1, "disagree": 0}, "mean_difference": 0.09, "mean_absolute_difference_as_percent_of_the_mean_size": 40.0, "mean_absolute_difference_in_changes_between_members_as_percent_of_their_mean_size": 13.3}}}]}